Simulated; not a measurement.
{"material": "amorphous Si₅₂Ta₂₇Y₂₁ oxynitride with 30% N", "family": "silicate, aluminate and oxynitride glasses", "design": {"Al": 0, "Mg": 0, "Sr": 0, "La": 0, "Y": 21, "Sc": 0, "Ta": 27, "Ti": 0, "nitrogen": 30}, "nominal_atomic_percent": {"Si": 18.8, "Ta": 9.76, "Y": 7.59, "O": 44.69, "N": 19.15}, "method": "One small cell of this glass, which a learned potential quenched from the melt. r²SCAN in the DFT code relaxed the atoms without spin, in a cell whose volume the potential had set, and HSE06 was run on the result. A gap lies between a cell's highest filled and lowest empty levels at Γ, so tail and defect states count. The formation energy is from the elements' crystals and O₂ and N₂ molecules, with no correction. The quench is many orders of magnitude faster than any real melt's, and the glass has no hydrogen or pores, so a deposited film may be denser or lighter. This composition may crystallise, unmix or lose nitrogen when it is really melted.", "check_against_measurements": "None of these values has been checked against measurements.", "atoms_in_the_cell": {"N": 16, "O": 37, "Si": 16, "Ta": 8, "Y": 6}, "shows_crystalline_order": false, "formation_energy_ev_per_atom": -2.464, "r2scan_gap_ev": 3.358, "hse06_gap_ev": 4.337, "relaxation": {"converged": true, "steps": 8, "energy_change_ev": -0.287, "largest_force_left_ev_per_angstrom": 0.038}, "structure_from_the_learned_potential": {"cubic_cell_side_angstrom": 10.409, "positions_angstrom": {"N": [[0.517, 4.434, 0.518], [0.347, 0.319, 6.986], [4.569, 9.91, 8.731], [1.057, 0.518, 4.025], [2.878, 7.005, 4.614], [8.811, 8.712, 4.233], [5.425, 4.607, 2.894], [2.801, 5.445, 1.64], [0.467, 8.065, 5.515], [6.603, 9.081, 2.082], [8.813, 6.271, 5.236], [10.146, 0.275, 9.872], [3.764, 3.711, 6.727], [2.939, 8.698, 6.575], [1.011, 9.305, 1.725], [7.166, 3.921, 5.207]], "O": [[2.035, 1.378, 1.554], [5.072, 2.76, 4.942], [6.818, 6.565, 1.153], [4.311, 8.328, 0.66], [6.133, 2.31, 7.891], [4.034, 2.971, 1.409], [6.621, 8.685, 9.893], [6.803, 2.151, 3.028], [8.868, 0.869, 4.985], [4.611, 0.399, 1.284], [2.61, 1.804, 8.559], [8.283, 0.504, 7.922], [4.981, 7.171, 8.687], [8.947, 8.198, 0.697], [5.273, 6.975, 6.051], [8.06, 5.018, 2.932], [2.748, 3.775, 3.609], [6.0, 9.286, 5.123], [1.465, 2.885, 6.048], [3.681, 1.326, 3.527], [1.39, 6.167, 7.007], [9.105, 5.346, 9.022], [7.373, 7.53, 7.17], [7.723, 0.837, 0.655], [1.835, 9.313, 9.195], [0.294, 6.553, 3.192], [9.766, 8.601, 8.483], [6.234, 5.161, 7.696], [9.9, 1.27, 1.93], [3.361, 0.846, 6.222], [4.054, 8.914, 3.158], [1.358, 7.023, 0.122], [8.993, 2.822, 10.154], [2.597, 4.819, 9.273], [0.221, 3.493, 8.234], [6.477, 6.895, 3.749], [9.805, 3.841, 4.516]], "Si": [[3.61, 1.507, 1.94], [6.635, 5.782, 2.565], [9.722, 10.26, 8.271], [5.965, 6.722, 7.508], [1.932, 7.341, 6.028], [4.983, 8.52, 9.569], [8.465, 4.763, 4.526], [9.891, 4.095, 9.638], [4.976, 9.304, 1.859], [1.853, 5.426, 0.199], [3.798, 4.289, 2.367], [7.342, 8.129, 0.894], [0.941, 0.458, 2.343], [6.182, 3.327, 3.865], [9.878, 7.32, 4.362], [9.236, 1.34, 0.374]], "Ta": [[5.72, 3.611, 6.724], [2.245, 3.49, 7.914], [7.263, 7.874, 5.133], [0.349, 8.762, 0.018], [4.176, 8.331, 5.124], [2.862, 10.259, 7.932], [3.116, 2.328, 5.121], [10.345, 10.041, 5.209]], "Y": [[6.548, 0.658, 9.203], [7.856, 0.36, 2.951], [2.311, 7.539, 2.428], [9.706, 2.417, 6.324], [9.659, 6.677, 7.49], [0.706, 4.384, 2.751]]}}, "structure_relaxed_by_dft": {"cubic_cell_side_angstrom": 10.409, "positions_angstrom": {"N": [[0.502, 4.448, 0.544], [0.38, 0.318, 6.977], [4.628, 9.931, 8.732], [1.174, 0.54, 4.066], [2.859, 7.067, 4.618], [8.816, 8.72, 4.22], [5.427, 4.588, 2.89], [2.815, 5.455, 1.627], [0.45, 8.07, 5.524], [6.594, 9.086, 2.087], [8.793, 6.257, 5.247], [10.181, 0.256, 9.885], [3.728, 3.686, 6.694], [2.899, 8.676, 6.634], [0.967, 9.319, 1.725], [7.135, 3.91, 5.201]], "O": [[2.048, 1.364, 1.556], [5.066, 2.736, 4.949], [6.845, 6.552, 1.157], [4.335, 8.322, 0.656], [6.169, 2.37, 7.861], [4.024, 2.975, 1.39], [6.652, 8.69, 9.885], [6.776, 2.132, 3.006], [8.906, 0.872, 4.964], [4.605, 0.398, 1.273], [2.603, 1.789, 8.547], [8.337, 0.579, 7.934], [4.969, 7.191, 8.663], [8.947, 8.22, 0.726], [5.216, 7.036, 6.014], [8.067, 4.983, 2.934], [2.764, 3.761, 3.599], [5.994, 9.317, 5.039], [1.452, 2.827, 6.082], [3.737, 1.32, 3.517], [1.364, 6.139, 7.01], [9.075, 5.311, 9.017], [7.338, 7.592, 7.102], [7.77, 0.78, 0.654], [1.898, 9.321, 9.222], [0.299, 6.56, 3.206], [9.778, 8.618, 8.467], [6.225, 5.212, 7.618], [9.913, 1.263, 1.967], [3.425, 0.792, 6.199], [3.992, 8.942, 3.136], [1.347, 7.011, 0.122], [9.003, 2.794, 10.181], [2.562, 4.78, 9.268], [0.21, 3.46, 8.259], [6.469, 6.862, 3.732], [9.783, 3.821, 4.535]], "Si": [[3.619, 1.512, 1.933], [6.654, 5.749, 2.552], [9.754, 10.266, 8.276], [5.94, 6.78, 7.445], [1.897, 7.332, 6.06], [5.02, 8.523, 9.573], [8.451, 4.755, 4.544], [9.88, 4.08, 9.663], [4.965, 9.314, 1.871], [1.857, 5.407, 0.202], [3.792, 4.282, 2.364], [7.343, 8.133, 0.908], [0.964, 0.475, 2.384], [6.173, 3.296, 3.865], [9.864, 7.3, 4.387], [9.273, 1.318, 0.398]], "Ta": [[5.675, 3.647, 6.697], [2.219, 3.477, 7.892], [7.234, 7.928, 5.061], [0.34, 8.745, 0.037], [4.093, 8.4, 5.152], [2.896, 10.258, 7.983], [3.099, 2.25, 5.122], [10.376, 10.052, 5.216]], "Y": [[6.586, 0.716, 9.204], [7.854, 0.356, 2.968], [2.306, 7.547, 2.422], [9.671, 2.393, 6.371], [9.616, 6.678, 7.489], [0.706, 4.386, 2.783]]}}, "run_times": ["a learned potential's quench at 7 K/ps in LAMMPS, 4 melts to a run, 4 runs (398 to 401 atoms): 4,057 to 4,142 s each on 4 vCPUs (AMD EPYC).", "a learned potential's quench of 6 small cells in LAMMPS (83 atoms): 246 s on 4 vCPUs (AMD EPYC).", "r²SCAN relaxation, 6 runs (80 to 83 atoms): 44 to 169 s each on 16 vCPUs (AMD EPYC, Intel Xeon).", "r²SCAN single point, 6 runs (80 to 83 atoms): 6 to 11 s each on 16 vCPUs (AMD EPYC, Intel Xeon).", "HSE06 single point, 6 runs (80 to 83 atoms): 14 to 25 s each on 16 vCPUs (AMD EPYC, Intel Xeon)."]}